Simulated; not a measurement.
{"formula": "K3HgPb4", "space_group": "Pmmn", "property": "Bader charges", "method": {"name": "r²SCAN, with Bader's analysis of the density", "program": "our DFT code", "known_error": "In our tests on over 100 crystals, our DFT code's and VASP's mean charges of an element differed by 0.01 e in the median, and by about 0.3 e at most, in perchlorates, where our DFT code's match a calculation with all the electrons."}, "notes": ["A Bader charge is not an oxidation state: in a salt it's usually smaller, and in an alloy it also counts how the atoms share the space.", "Our own script averages the atoms' charges, and gives any maximum of the density on a bond between two like atoms of a non-metal or metalloid to those atoms.", "Electrons between the atoms, as in an electride, count as an atom's unless the density has a maximum there.", "The values leave out spin–orbit coupling."], "structure": {"origin_choice": 2, "cell": {"a": 7.031, "b": 13.014, "c": 6.837}, "sites": [["K", "2a", 0.25, 0.25, 0.0545], ["K", "4e", 0.25, 0.0009, 0.6764], ["Hg", "2b", 0.25, 0.75, 0.8099], ["Pb", "4e", 0.25, 0.6223, 0.1802], ["Pb", "4f", 0.4904, 0.25, 0.543]], "relaxed_in": "r²SCAN", "starting_structure": "a guess, made by putting other elements into another crystal's structure, and relaxing or resizing it with learned potentials"}, "values": {"mean_charges_e": {"K": 0.76, "Hg": -0.57, "Pb": -0.43}, "mean_basin_volumes_Å3": {"K": 26.1, "Hg": 37.2, "Pb": 49.3}}, "ground_state": {"method": "r²SCAN", "program": "our DFT code", "energy_above_hull_meV_per_atom": 22, "magnetic_order": "none"}, "run_times": {"this_property": ["Our DFT code, r²SCAN single point with Bader charges (16 atoms, 144 k-points): 18 s on 16 vCPUs (Intel Xeon)."]}}